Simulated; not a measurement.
{"formula": "NaCu2AsS4", "space_group": "I-42m", "property": "band gap", "method": {"name": "HSE06, without phonons or spin–orbit coupling, but for the values that name the coupling", "program": "dft", "known_error": "In our tests on 80 compounds of Cu or Ag, HSE06 missed the measured gap by 0.35 eV on average, and was usually too narrow."}, "notes": ["Coordinates of k are in the reciprocal axes of the conventional cell."], "structure": {"cell": {"a": 5.801, "c": 9.525}, "sites": [["Na", "2a", 0, 0, 0], ["Cu", "4d", 0, 0.5, 0.25], ["As", "2b", 0, 0, 0.5], ["S", "8i", 0.2147, 0.2147, 0.3597]], "relaxed_in": "r²SCAN", "starting_structure": "a guess, made by putting other elements into a known structure and scaling its cell"}, "values": {"band_gap_eV": 1.97, "gap_type": "indirect, but nearly direct", "valence_top_at": "zone-boundary point k = (0.5, 0.5, 0)", "conduction_bottom_at": "Γ", "least_direct_gap_eV": 2.0, "least_direct_gap_at": "Γ", "band_gap_with_spin_orbit_eV": 1.96}, "ground_state": {"method": "r²SCAN", "program": "dft", "energy_above_hull_meV_per_atom": 41, "band_gap_eV": 1.03, "magnetic_order": "none"}, "notes_on_the_results": {"notes": ["The gap with spin–orbit coupling is HSE06's, less the 0.01 eV that the coupling takes from the gap in r²SCAN on this structure."]}, "run_times": {"this_property": ["HSE06 single point with band energies (8 atoms, 5×5×5 k-mesh, bands at 6 k-points): 30 s on 16 vCPUs (AMD EPYC).", "r²SCAN+SOC single point with band energies (8 atoms, 75 k-points, with a search for the band edges over many further k-points): 22 s on 16 vCPUs (Intel Xeon).", "Together these used 14 vCPU-minutes.", "Of these, the runs added for a study of the band edges with spin–orbit coupling (methods run: r²SCAN+SOC) used 5.9 vCPU-minutes.", "A calculation may also rest on runs that weren't added for it."]}}